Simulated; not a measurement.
{"property": "binding of a point defect to a dislocation", "host": "Ag", "host_structure": "fcc", "dislocation": "1/2⟨110⟩ edge dislocation", "burgers_vector": "1/2⟨110⟩, 2.87 Å long", "line": "⟨112⟩", "glide_plane": "{111}", "defect": "Ru in place of Ag", "series": ["Substitutes for Ag, and its vacancy, at the 1/2⟨110⟩ edge dislocation in Ag, by defect", "Ru in place of Ag at the dislocations of Ag, by dislocation", "Substitutional Ru at the 1/2⟨110⟩ edge dislocation in fcc elements, by host"], "definition": "The defect's energy in the perfect crystal less that at its best place found at the core, each over the same cell without it, so that a positive value means attraction. The defect is defined by the atoms added and removed, and may take any shape.", "cell": "A periodic cell of 744 atoms, 9.9 Å long along the line, has two straight dislocations of opposite sign. Each lies 25 Å from the nearest other, and the cell was strained to cancel its mean normal stresses across the line, which leaves shear stresses of up to 0.5 GPa. Like dislocations repeat every 45 Å on a glide plane, which makes a split or spread core narrower than a lone one. One dislocation takes the defect.", "method": "Plane-wave PAW DFT in our DFT code, at 0 K, with no vibrations or spin–orbit coupling. Every run has a cutoff of 330 eV (the middle of its fade, and below the program's default for many elements), with our DFT code's larger frozen core for Ag, and Gaussian smearing of 0.25 eV. PBEsol relaxed the structures, at its own lattice. The values in r²SCAN and RPBE are single points on those, scaled to each one's own volume. Each supercell's energy follows our DFT code's search for lower electronic states, magnetic ones included. The reference is a perfect supercell of 288 atoms with the same length along the line. Forces are under 0.02 eV/Å, with the atoms over 11 Å across the line from the defect held, on a 1×1×2 k-mesh that is shifted by a quarter step. Half-shifted meshes of 2×2×6 and 3×3×6 in the two cells, run from the same moments with no new search, change PBEsol's binding by -0.10 eV, which is added to each method's value. They also decide between places within 0.08 eV.", "search": "At the core the learned potential PET-MAD made 39 relaxations, from unlike sites and from random leaps. DFT relaxed 6 structures: the lowest of those and some sites picked for their strain or bonding. The perfect crystal was searched likewise, with 1 in DFT.", "known_errors": "This kind of calculation narrowly missed its check against measurements. r²SCAN gave 9 of 13 bindings within a factor of 1.5 (median error 18%), while H in Al, N in Fe, O in Ta and Ag in Al were 36 to 70% too weak. Differences between like cases had 13 of 16 signs right, but a median error of 53%, where 50% was allowed. That covers only the hosts Al, Fe, Ni, Cu, Ag, Ta and W. In a test with embedded-atom potentials, this cell bound a vacancy 16% more strongly in Al and 26% more strongly in Cu than a cell over twice as wide. In 5 DFT repeats, a line at least half as long again changed the binding by 0.015 eV (3%) on average. In 11 random cases, a search twice as wide and from another seed changed none by over 0.03 eV (3%). On nine bindings in Al, Cu, Mo and W, eight of them in smaller cells, r²SCAN in VASP differed by 0.012 eV (2%) on average, and by at most 0.035 eV (9%). On 27 in Al, Nb and Ta it differed by 0.029 eV (4%) on average, and most for Fe, whose moments differed too: by 0.12 eV (14%) in Ta, and by 0.23 eV in Nb, where our DFT code found no binding. In 58 tests of r²SCAN, PBEsol and RPBE on small cells, these settings gave forces within 0.5% of those at 600 eV with the default cores.", "doubts": ["Some of these results are doubtful; see the notes after them."], "binding_energy_eV": {"PBEsol": 0.04, "r²SCAN": -0.03, "RPBE": 0.0}, "agreement": "At least one is within 0.03 eV of zero, so the sign is unsure. They span 0.07 eV, or 300% of their mean size.", "by_place": {"about": "PBEsol's binding at each unlike place that it relaxed, on the relaxations' mesh, plus the finer meshes' change of the best place's binding. So the other rows can be 0.1 eV off.", "columns": ["x from the core's middle (Å)", "y", "the clean site's volume (% over the crystal's)", "nearest atoms", "binding (eV)"], "rows": [[-5.5, -3.2, -2.1, "12 Ag at 2.76–2.85 Å", 0.04], [-2.8, -5.6, -1.3, "12 Ag at 2.77–2.87 Å", 0.02], [0.0, -3.3, -1.2, "12 Ag at 2.75–2.93 Å", 0.0], [18.1, -0.4, 0.0, "12 Ag at 2.82–2.85 Å", -0.01, "between the dislocations"], [-5.4, -0.9, -2.0, "11 Ag at 2.70–2.87 Å", -0.04], [-6.1, 1.5, 5.7, "13 Ag at 2.75–3.42 Å", -0.19]]}, "structures_in_PBEsol": {"about": "Of the main states. Atoms are given in Å from the guest, with z along the line, and at the core y normal to {111}. The crystal's nearest neighbours are 2.87 Å apart. A Löwdin charge depends on its basis, and suits only a comparison of the two places.", "clean_core": {"atoms_unlike_the_crystal's_by_common_neighbour_analysis_in_4.96_ang_of_line": {"hcp": 12, "other": 9}}, "at_the_core": {"ang_from_the_core's_middle": 6.4, "side": "the extra half-plane's (compressed)", "clean_site's_Voronoi_volume_percent_over_the_crystal's": -2.1, "nearest_atoms": "12 Ag at 2.76–2.85 Å", "ang_off_its_site": 0.01, "host_atoms_that_moved_over_0.3_bonds": 0, "Lowdin_charge_e": -0.38, "moment_added_to_the_cell_muB": 0.0, "atoms": ["Ru 0.00 0.00 0.00", "Ag 2.76 -0.02 -0.07", "Ag -2.76 0.10 0.07", "Ag 1.38 -0.01 2.42", "Ag -1.38 0.04 -2.42", "Ag -1.43 -2.29 -0.78", "Ag 1.43 2.32 0.73", "Ag -1.27 2.37 0.88", "Ag 1.34 -2.35 -0.83", "Ag 1.37 -0.03 -2.50", "Ag 0.08 2.33 -1.65", "Ag -1.37 0.04 2.50", "Ag -0.04 -2.33 1.65", "Ag -2.65 2.48 -1.54", "Ag 2.76 -2.40 1.62", "Ag -2.83 -2.26 1.72", "Ag -0.04 -2.36 -3.31", "Ag 0.08 2.36 3.30", "Ag 2.81 2.37 -1.82"]}, "in_the_perfect_crystal": {"nearest_atoms": "12 Ag at 2.83–2.84 Å", "ang_off_its_site": 0.0, "host_atoms_that_moved_over_0.3_bonds": 0, "Lowdin_charge_e": -0.36, "moment_added_to_the_cell_muB": 0.0, "atoms": ["Ru 0.00 0.00 0.00", "Ag 0.00 -2.31 1.63", "Ag 0.00 2.31 -1.63", "Ag 2.83 0.00 0.00", "Ag -2.83 0.00 0.00", "Ag 1.41 -2.31 -0.83", "Ag -1.41 2.31 0.83", "Ag -1.42 -2.31 -0.83", "Ag -1.41 0.00 2.46", "Ag 1.42 2.31 0.82", "Ag 1.41 0.00 -2.46", "Ag 1.42 0.00 2.46", "Ag -1.42 0.00 -2.46", "Ag 2.87 -2.34 1.65", "Ag -2.87 -2.34 1.65", "Ag -2.87 2.34 -1.65", "Ag 2.87 2.34 -1.66", "Ag 0.00 -2.34 -3.32", "Ag 0.00 2.34 3.32"]}}, "notes_on_the_results": {"doubts": ["The defect's moment in the perfect crystal is 1.6 μB in r²SCAN, but its structure was relaxed with 0.0."]}, "run_times": ["PBEsol relaxation of the host alone in the dipole's cell, with a search for lower electronic states, in our DFT code (744 atoms): 207 s on one H200.", "a search of a defect's sites and shapes, with the learned potential PET-MAD, 2 runs (288 to 744 atoms): 172 to 198 s each on 16 vCPUs (AMD EPYC, Intel Xeon).", "PBEsol relaxation of the defect in the dipole's cell, with a search for lower electronic states, in our DFT code, 6 runs (744 atoms): 264 to 328 s each on one H100.", "PBEsol single point of the host alone in the dipole's cell, on a finer mesh, in our DFT code (744 atoms): 96 s on one H200.", "PBEsol single point of the defect in the dipole's cell, on a finer mesh, in our DFT code, 3 runs (744 atoms): 246 to 256 s each on one H100.", "r²SCAN single point of the defect in the dipole's cell, with a search for lower electronic states, in our DFT code (744 atoms): 461 s on one H100.", "r²SCAN single point of the host alone in the dipole's cell, with a search for lower electronic states, in our DFT code (744 atoms): 300 s on one H100.", "RPBE single point of the defect in the dipole's cell, with a search for lower electronic states, in our DFT code (744 atoms): 328 s on one H100.", "RPBE single point of the host alone in the dipole's cell, with a search for lower electronic states, in our DFT code (744 atoms): 197 s on one H200.", "PBEsol relaxation of the host alone in the perfect supercell, with a search for lower electronic states, in our DFT code (288 atoms): 394 s on 32 vCPUs (AMD EPYC).", "PBEsol relaxation of the defect in the perfect supercell, with a search for lower electronic states, in our DFT code (288 atoms): 39 s on one H100.", "PBEsol single point of the host alone in the perfect supercell, on a finer mesh, in our DFT code (288 atoms): 27 s on one H200.", "PBEsol single point of the defect in the perfect supercell, on a finer mesh, in our DFT code (288 atoms): 34 s on one H100.", "r²SCAN single point of the defect in the perfect supercell, with a search for lower electronic states, in our DFT code (288 atoms): 65 s on one H100.", "r²SCAN single point of the host alone in the perfect supercell, with a search for lower electronic states, in our DFT code (288 atoms): 821 s on 32 vCPUs (AMD EPYC).", "RPBE single point of the defect in the perfect supercell, with a search for lower electronic states, in our DFT code (288 atoms): 39 s on one H100.", "RPBE single point of the host alone in the perfect supercell, with a search for lower electronic states, in our DFT code (288 atoms): 510 s on 32 vCPUs (AMD EPYC)."]}